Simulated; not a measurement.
{"reaction": "NbF5 + GeH3 → NbF4 + GeH3F", "what": "Abstraction in the gas: GeH3 takes F from Nb.", "about": "One reaction of two uncharged molecules in the gas. The first is a precursor for atomic layer or chemical vapour deposition, a fragment of one or the product of its earlier exchanges, and the other a co-reactant, etchant, by-product or radical that it may meet. Such reactions run where doses overlap, and are only analogues of those on a surface. The reaction was listed by rule, so the same pair may react faster in another way, and its molecules may never have been made. Each is taken as a monomer, though some, such as BH3 and many of Al's, dimerise. Formulas show which atoms are joined, and no multiple bonds.", "method": {"program": "PySCF 2.15.1, in Gaussian basis sets with density fitting. Elements beyond Kr have scalar-relativistic core potentials, and lighter ones no relativity.", "search": "The learned potential OrbMol-v2 searched each molecule's shapes, conformers and spins. It sought the path from random guesses with the bonds half made, and by drawing the free molecules together, and followed each saddle down on both sides. Isomers of one complex are taken to interconvert freely.", "structures": "The lowest few forms of each molecule and the lowest path's saddles were relaxed in ωB97X-D3(BJ), in def2-TZVP with def2-SVP on C and H. So were that path's intermediates, and the reactants' complex and the deepest one where the potential binds them by over 34 kJ/mol, in one whole spin. That functional also gave the harmonic vibrations (by finite differences), the dipoles, the Mayer bond orders and the Hirshfeld charges, whose free atoms are spherical, spin-restricted Hartree–Fock ones.", "energies": "Single points on those structures in def2-TZVPD, with no counterpoise correction. ωB97M-V is the main method, and each molecule has the spin that is lowest in it. Open shells are unrestricted, and so is a singlet saddle, pair's complex or molecule with a partly filled d shell, where ωB97X-D3(BJ) finds that lower. Those states were tested for stability only in that functional, from which the others start. The d⁰ molecules of Cr, Ru and Os were tested too, unless a doubt says otherwise, but are taken as open shells only where all four functionals prefer that by 8 kJ/mol or more, since exact exchange favours it. Other singlet molecules are restricted and untested. r²SCAN has no exact exchange, and usually puts barriers too low. Spin–orbit coupling is left out, but for the levels of free O, OH and halogen atoms, which are from separate first-order PBE0 runs in our DFT code.", "CCSD(T)": "On restricted Hartree–Fock orbitals with a frozen core, in def2-TZVPP, plus MP2's change on going to def2-QZVPP. It isn't extrapolated to a complete basis. Transition metals' outer s and p shells, and the d shells of Ga to Br and In to I, are correlated in these valence bases with no counterpoise correction, which overbinds their saddles and complexes (by up to 26 kJ/mol, or 39%, in a few tests in MP2).", "thermal_terms": "Ideal gases at 1 bar, of rigid rotors with unscaled harmonic vibrations, each in one conformer. The entropy of modes under about 100 cm⁻¹ is damped by Grimme's formula. All the methods share these terms.", "rates": "Transition-state theory from the free reactants over each saddle, with Eckart's tunnelling. That is in series with their meeting, as hard spheres 5 Å across, and with the products' parting, by detailed balance with such a meeting (or for a single product, with its falling apart at kT/h). They're forward rates, in the limit of high pressure, with any complex in a steady state. An error of 10 kJ/mol changes one eightfold at 300 °C. The shared entropies' error can be tenfold too, and isn't in the spread."}, "known_errors": ["Against measurements on small molecules, ωB97M-V missed three of our five marks. Its reaction enthalpies are off by 7 kJ/mol on average (8%) in 27 cases with no transition metal, which passed, and by 20 (24%) in 14 with one, which missed. Its 16 rates of abstraction are off threefold on average, which passed. Its 12 other rates are off twentyfold, and their changes between like cases by 106%, which missed. The worst are its only two of transition metals: Ti(NMe2)4 with NH3 is ten million times too slow, for no known reason, and Fe(CO)4 with H2, which changes spin, 20,000 times too fast. Its 20 activation energies are off by 7 kJ/mol (42%), which missed. In that order CCSD(T), which lacks that Ti case, is off by 6%, 16%, elevenfold, eightfold and 21%. Four more cases have no calculated rate. Nearly all the rates are of silanes and germanes, and none is of Mo, W, Ru, Rh or Ir, nor of an exchange between centres, a silylation, an addition to an oxo or a transfer of O.", "In 47 random cases with a rate, most of them small, a separate search from other random starts gave one over ten times higher in 1 (2%), by 300,000 times, and over ten times lower in 2.", "DFT refines only the potential's lowest saddle for a stage, unless that fails. "], "molecules": {"NbF5": {"spin": "singlet", "reacting_bonds": ["Nb–F 1.87 Å, order 0.93"], "charges_e": ["Nb +1.16"], "dipole_D": 0.01, "symmetry_number": 6}, "GeH3": {"spin": "doublet", "dipole_D": 0.02, "symmetry_number": 3}, "NbF4": {"spin": "doublet", "charges_e": ["Nb +1.03"], "dipole_D": 0.01, "symmetry_number": 4}, "GeH3F": {"spin": "singlet", "reacting_bonds": ["Ge–F 1.75 Å, order 0.92"], "charges_e": ["Ge +0.41"], "dipole_D": 2.18, "symmetry_number": 3}}, "reaction_enthalpy_at_298_K_kJ_mol": {"ωB97M-V": -22.0, "PW6B95-D3(BJ)": -20.9, "PBE0-D3(BJ)": -11.9, "r²SCAN-D4": 19.1, "CCSD(T)": -14.8, "range": "41.1 kJ/mol, 232% of their mean size", "signs": "differ"}, "of_which_zero_point_kJ_mol": 5.4, "reaction_entropy_at_298_K_J_mol_K": 15.5, "ωB97M-V_reaction_free_energy_at_1_bar_kJ_mol": {"100 °C": -27.9, "200 °C": -29.6, "300 °C": -31.2, "400 °C": -32.8}, "paths": [{"whole_spin": "doublet", "tries": 264, "path": "The lowest found. A lower one may exist.", "stages": [{"saddle_between": "the reactants' complex and the products' complex, by descents in DFT", "imaginary_mode_cm-1": "155i", "enthalpy_over_the_free_reactants_at_298_K_kJ_mol": {"ωB97M-V": 13.0, "PW6B95-D3(BJ)": 1.6, "PBE0-D3(BJ)": 7.3, "r²SCAN-D4": 6.6, "CCSD(T)": 18.3, "range": "16.7 kJ/mol, 178% of their mean size", "signs": "too near zero to tell"}, "of_which_zero_point_kJ_mol": 6.9, "entropy_at_298_K_J_mol_K": -148.1, "parting": ["Nb–F 2.00 Å, order 0.62"], "forming": ["Ge–F 2.31 Å, order 0.19"], "other_bonds_between_the_two": ["Nb–Ge 2.81 Å, order 0.54"], "charge_on_the_first_reactants_atoms_e": -0.21, "spin_on_them": 0.56, "structure_Å": "Nb 0.00 0.00 0.00; F 0.46 0.88 1.57; F 0.30 -1.63 0.86; F 1.47 0.41 -1.04; F -0.58 -0.97 -1.65; F -1.32 1.29 -0.29; Ge -2.39 -1.45 -0.30; H -3.29 -0.80 -1.34; H -2.81 -1.10 1.15; H -2.10 -2.93 -0.49"}], "lowest_complexes_found": [{"what": "the products' complex", "enthalpy_over_the_free_reactants_at_298_K_kJ_mol": {"ωB97M-V": -84.6, "PW6B95-D3(BJ)": -79.4, "PBE0-D3(BJ)": -64.2, "r²SCAN-D4": -35.8, "range": "48.8 kJ/mol, 74% of their mean size", "signs": "agree"}, "entropy_at_298_K_J_mol_K": -128.2, "parting": ["Nb–F 2.26 Å, order 0.21"], "forming": ["Ge–F 1.81 Å, order 0.68"], "charge_on_the_first_reactants_atoms_e": -0.35, "spin_on_them": 0.99}, {"what": "the reactants' complex", "enthalpy_over_the_free_reactants_at_298_K_kJ_mol": {"ωB97M-V": -12.0, "PW6B95-D3(BJ)": -20.0, "PBE0-D3(BJ)": -17.9, "r²SCAN-D4": -19.0, "range": "8.0 kJ/mol, 46% of their mean size", "signs": "agree"}, "entropy_at_298_K_J_mol_K": -131.6, "parting": ["Nb–F 1.87 Å, order 0.94"], "forming": ["Ge–F 3.14 Å, order 0.00"], "other_bonds_between_the_two": ["Nb–Ge 3.05 Å, order 0.43"], "charge_on_the_first_reactants_atoms_e": -0.18, "spin_on_them": 0.29}]}], "rates": {"°C": [100, 200, 300, 400], "log10_rate_constant_cm3_per_molecule_and_s": {"ωB97M-V": [-16.0, -15.4, -15.1, -14.8], "PW6B95-D3(BJ)": [-14.4, -14.2, -14.0, -13.9], "PBE0-D3(BJ)": [-15.2, -14.8, -14.5, -14.3], "r²SCAN-D4": [-15.1, -14.7, -14.5, -14.3], "CCSD(T)": [-16.7, -16.0, -15.5, -15.2], "range": [2.3, 1.8, 1.5, 1.3]}, "ωB97M-V_log10_chance_per_collision": [-6.5, -6.0, -5.6, -5.4], "ωB97M-V_limited_at_300_°C_by": "a saddle", "ωB97M-V_tunnelling_factor_at_the_highest_saddle": [1.0, 1.0, 1.0, 1.0]}, "run_times": ["search over shapes, conformers and spins, with the learned potential OrbMol-v2, 4 runs (4 to 6 atoms): 11 to 25 s each on 4 vCPUs (AMD EPYC, Intel Xeon).", "ωB97X-D3(BJ) relaxations and vibrations, and single points in four functionals, in PySCF (6 atoms): 133 s on 8 vCPUs (AMD EPYC).", "ωB97X-D3(BJ) relaxations and vibrations, and single points in four functionals, in PySCF, 2 runs (4 to 5 atoms): 32 to 65 s each on 4 vCPUs (AMD EPYC, Intel Xeon).", "ωB97X-D3(BJ) relaxations and vibrations, and single points in four functionals, in PySCF (5 atoms): 342 s on 16 vCPUs (AMD EPYC).", "search for a reaction's path, with the learned potential OrbMol-v2, 2 runs (10 atoms): 261 to 361 s each on 16 vCPUs (AMD EPYC).", "ωB97X-D3(BJ) saddle search and vibrations, and single points in four functionals, in PySCF (10 atoms): 2,541 s on 8 vCPUs (AMD EPYC).", "ωB97X-D3(BJ) relaxation of a complex, its vibrations, and single points in four functionals, in PySCF, 2 runs (10 atoms): 1,352 to 1,424 s each on 8 vCPUs (AMD EPYC, Intel Xeon).", "CCSD(T) in a triple-zeta basis, and MP2 in that and a quadruple-zeta one, in PySCF (10 atoms): 9,302 s on 32 vCPUs (AMD EPYC).", "CCSD(T) in a triple-zeta basis, and MP2 in that and a quadruple-zeta one, in PySCF, 2 runs (5 to 6 atoms): 463 to 1,247 s each on 8 vCPUs (AMD EPYC).", "CCSD(T) in a triple-zeta basis, and MP2 in that and a quadruple-zeta one, in PySCF, 2 runs (4 to 5 atoms): 47 to 65 s each on 4 vCPUs (AMD EPYC, Intel Xeon)."]}